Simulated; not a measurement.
{"formula": "Sc4Al3Ge", "space_group": "Pmm2", "property": "Bader charges", "method": {"name": "r²SCAN, with Bader's analysis of the density", "program": "our DFT code", "known_error": "In our tests on over 100 crystals, our DFT code's and VASP's mean charges of an element differed by 0.01 e in the median, and by about 0.3 e at most, in perchlorates, where our DFT code's match a calculation with all the electrons."}, "notes": ["Sites are numbered by element in the order of the structure's list, and are given only where an element's atoms differ by 0.05 e or more.", "A Bader charge is not an oxidation state: in a salt it's usually smaller, and in an alloy it also counts how the atoms share the space.", "Our own script averages the atoms' charges, and gives any maximum of the density on a bond between two like atoms of a non-metal or metalloid to those atoms.", "Electrons between the atoms, as in an electride, count as an atom's unless the density has a maximum there."], "structure": {"cell": {"a": 3.881, "b": 4.101, "c": 10.36}, "sites": [["Sc", "1a", 0, 0, 0], ["Sc", "1b", 0, 0.5, 0.4966], ["Sc", "1c", 0.5, 0, 0.2728], ["Sc", "1d", 0.5, 0.5, 0.7791], ["Al", "1a", 0, 0, 0.7201], ["Al", "1b", 0, 0.5, 0.214], ["Al", "1c", 0.5, 0, 0.557], ["Ge", "1d", 0.5, 0.5, 0.0538]], "relaxed_in": "r²SCAN", "starting_structure": "a guess, made by putting other elements into a known structure and scaling its cell"}, "values": {"mean_charges_e": {"Sc": 1.44, "Al": -1.13, "Ge": -2.35}, "charges_of_unlike_sites_e": {"Sc1": 1.49, "Sc2": 1.42, "Sc3": 1.41, "Sc4": 1.43, "Al1": -1.44, "Al2": -0.52, "Al3": -1.43}, "mean_basin_volumes_Å3": {"Sc": 13.1, "Al": 26.8, "Ge": 31.9}}, "ground_state": {"method": "r²SCAN", "program": "our DFT code", "energy_above_hull_meV_per_atom": 107, "magnetic_order": "none"}, "run_times": {"this_property": ["Our DFT code, r²SCAN single point with Bader charges (8 atoms, 528 k-points): 34 s on 4 vCPUs (AMD EPYC)."]}}